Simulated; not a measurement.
{"property": "nucleation of a metal on a surface: a small cluster, flat against heaped", "metal": "Fe", "atoms": 6, "substrate": "bare MgO(100)", "series": ["Fe clusters on bare MgO(100), by the number of atoms", "Clusters of 6 atoms on bare MgO(100), by the metal", "Clusters of 6 Fe atoms, by the substrate"], "slab": "The slab was cut from the bulk crystal, with 3 planes, of which the lowest is held. Its back is bare and relaxed. Its cell has 96 atoms.", "method": "Plane-wave PAW DFT, with a dipole correction, a 2×2 k-mesh shifted off Γ and 0.03 eV of Gaussian smearing, from which the energies are extrapolated to none. r²SCAN+rVV10 (cutoff 570 eV) chose the structures. PBEsol (510 eV) and rev-vdW-DF2 (510 eV) relaxed those again wherever they give a value, with no wider search. All are on r²SCAN+rVV10's lattice. HSE06+D3(BJ) (510 eV) gives single points on r²SCAN+rVV10's structures. In the DFT code each final energy had a search for lower electronic states with collinear spins, which doesn't try every magnetic order. There is no spin–orbit, zero-point or thermal term, and no vibrations were calculated. The free atom is in each method's lowest state, which needn't be the real atom's.", "search": "The learned potentials PET-MAD-S v1.6.0 and PET-OMat-S v1.0.0 (with D3) and a third one relaxed 490 random, grown and altered starts, and any that split or came within 4.3 Å of its periodic image was dropped. r²SCAN+rVV10 at 450 eV on a 1×1 k-mesh shifted off Γ began to relax 17 of their low structures, and went on with 5, of which 2 had the full settings. A potential also chose some of the relaxations' steps, but every structure here ends on DFT's own forces (at most 0.06 eV/Å, or 0.08 in the other relaxed methods).", "definitions": "A cluster is heaped if an atom sits on top of others, or stands over 1.2 Å above one and clearly further from the slab, so an upright one counts. Any other is called flat, and can be tilted, puckered or even three-dimensional. Either may be a saddle. One under which a bond of the slab has parted counts apart, as reacted. Reactions, alloying and defects weren't searched for. But for their difference, the energies are of the lower of flat and heaped, and a positive binding is a gain.", "known_errors": "This method missed our own marks against measurements. In r²SCAN+rVV10, dimers' binding on metals had a median error of 47% (0.09 eV; always guessing the measured median gives 34%), too strong in 6 of 14, with the right sign in 10 of 11 changes over 0.1 eV. Lone atoms' binding, nearly all on metals, had a median error of 26% (0.53 eV; always guessing the measured median gives 15%), too strong in 21 of 26, with the right sign in 48 of 62 changes over 0.1 eV. Whether the flat cluster of six is the lower gave the observed wetting in 50 of 59 pairs, and wrongly said 'wets' in 9 and 'does not wet' in 0, while guessing that metals alone are wetted gets 50. No nitride, silica or passivated face was among these. A search of twice the effort from another seed, on 25 random pairs of this sort, ended over 0.1 eV lower for 8 of 129 structures and as much higher for 1 (by at most 1.2 eV, or 11% of that one's binding against free atoms). It found 6 forms that the first hadn't, and missed 3. With a denser mesh (and a metal one layer thicker) or a wider sheet, the binding per atom of 12 clusters of four against free atoms moved by at most 0.09 eV (2%). Heaped less flat moved by at most 0.11 eV (10% of its mean size), but for one case whose new search missed the lowest heap, by 2.0 eV.", "doubts": ["Some of these results are doubtful; see the notes after them."], "note": "Its flat form's atoms differ in height by 1.2 Å, so that form isn't a level layer.", "energies_eV": {"heaped less flat, for the whole cluster (positive if flat is lower)": {"r²SCAN+rVV10": -1.49, "PBEsol": -1.89, "rev-vdW-DF2": -1.88, "HSE06+D3(BJ)": -0.66}, "binding per atom, against lone adatoms": {"r²SCAN+rVV10": 1.21, "PBEsol": 1.92, "rev-vdW-DF2": 1.66, "HSE06+D3(BJ)": 0.61}, "binding of the last atom, against a lone adatom": {"r²SCAN+rVV10": 1.72, "PBEsol": 2.58, "rev-vdW-DF2": 2.33}, "energy per atom over the bulk metal": {"r²SCAN+rVV10": 1.97, "PBEsol": 2.07, "rev-vdW-DF2": 1.93}, "binding per atom, against free atoms": {"r²SCAN+rVV10": 2.92, "PBEsol": 3.59, "rev-vdW-DF2": 3.11, "HSE06+D3(BJ)": 2.05}, "binding against two clusters, of 4 and 2 atoms": {"r²SCAN+rVV10": 3.35, "PBEsol": 3.37, "rev-vdW-DF2": 3.09, "HSE06+D3(BJ)": 2.14}, "binding against two clusters, of 3 and 3 atoms": {"r²SCAN+rVV10": 4.04, "PBEsol": 3.97, "rev-vdW-DF2": 3.65}}, "agreement_on_the_sign": {"heaped less flat, for the whole cluster (positive if flat is lower)": "all 4 methods agree", "binding per atom, against lone adatoms": "all 4 methods agree"}, "structures_in_r²SCAN+rVV10": {"surface_cell_ang": [[11.87, 0.0], [0.0, 11.87]], "flat": {"shape": "three-dimensional", "raised_atoms": 0, "distances_between_neighbours_ang": [2.25, 2.27, 2.29, 2.32, 2.38, 2.44, 2.51, 2.53, 2.61], "each_atom's_nearest_in_the_slab_ang": ["O 2.02", "Mg 2.93", "O 2.03", "Mg 3.17", "O 1.98", "O 2.02"], "heights_over_the_clean_slab's_highest_atom_but_H_ang": [2.09, 2.95, 1.99, 3.15, 1.99, 2.07], "largest_move_of_a_slab_atom_but_H_ang": 0.13, "bader_charge_e": -0.24, "atoms'_Hirshfeld_moments_muB": [3.5, 3.4, 3.1, 3.2, 3.1, 3.5], "moment_of_the_cell_muB": 20.0, "highest_filled_and_lowest_empty_level_on_the_mesh_from_the_vacuum_eV": [-3.82, -3.06], "binding_within_the_cluster_lifted_off_and_frozen_eV": 11.42, "binding_of_that_frozen_cluster_to_the_slab_eV": 4.59, "distance_to_its_periodic_image_ang": 6.7, "atoms_from_its_middle_ang": ["Fe 1.06 3.02 -0.28", "Fe -0.63 1.82 0.58", "Fe 1.02 0.41 -0.38", "Fe -0.59 -0.68 0.77", "Fe 0.78 -2.11 -0.38", "Fe -1.63 -2.45 -0.30"], "nearest_slab_atoms_ang": ["O 1.08 -2.54 -2.30", "O -1.96 -2.48 -2.29", "O 1.03 3.46 -2.25", "O 1.05 0.50 -2.42", "Mg -0.53 -0.90 -2.38", "Mg 2.60 1.95 -2.39", "Mg -0.56 1.98 -2.35", "Mg -0.43 -4.05 -2.35", "Mg 2.60 -1.02 -2.35", "Mg -3.47 -0.95 -2.37", "Mg -3.46 -4.00 -2.39", "Mg 2.55 4.95 -2.39", "Mg -0.50 4.95 -2.37", "Mg 2.57 -4.01 -2.41"]}, "heaped": {"shape": "three-dimensional", "raised_atoms": 3, "distances_between_neighbours_ang": [2.26, 2.26, 2.34, 2.34, 2.35, 2.35, 2.41, 2.41, 2.42, 2.42, 2.46, 2.59], "each_atom's_nearest_in_the_slab_ang": ["O 1.93", "Mg 3.34", "O 1.97", "Mg 3.90", "O 1.97", "Mg 3.90"], "heights_over_the_clean_slab's_highest_atom_but_H_ang": [1.88, 3.32, 2.0, 3.77, 2.01, 3.77], "largest_move_of_a_slab_atom_but_H_ang": 0.14, "bader_charge_e": -0.23, "atoms'_Hirshfeld_moments_muB": [2.5, 3.2, 2.9, 3.2, 2.9, 3.2], "moment_of_the_cell_muB": 18.0, "highest_filled_and_lowest_empty_level_on_the_mesh_from_the_vacuum_eV": [-3.33, -2.77], "binding_within_the_cluster_lifted_off_and_frozen_eV": 14.04, "binding_of_that_frozen_cluster_to_the_slab_eV": 3.47, "distance_to_its_periodic_image_ang": 8.9, "atoms_from_its_middle_ang": ["Fe -0.65 -0.65 -0.91", "Fe 0.88 0.88 0.53", "Fe 1.75 -0.85 -0.79", "Fe -1.43 0.31 0.98", "Fe -0.86 1.75 -0.79", "Fe 0.31 -1.43 0.98"], "nearest_slab_atoms_ang": ["O -0.91 -0.91 -2.81", "O 2.17 -0.86 -2.71", "O -0.86 2.17 -2.71", "Mg 0.72 0.72 -2.80", "Mg 0.60 -2.46 -2.77", "Mg -2.46 0.60 -2.77", "Mg -2.40 -2.40 -2.81", "Mg 3.65 0.67 -2.81", "Mg 0.67 3.65 -2.81", "Mg 3.64 -2.38 -2.83", "Mg -2.38 3.64 -2.83"]}}, "states_in_HSE06+D3(BJ)": {"flat": {"moment_of_the_cell_muB": 20.0, "highest_filled_and_lowest_empty_level_on_the_mesh_from_the_vacuum_eV": [-4.01, -2.67]}, "heaped": {"moment_of_the_cell_muB": 18.0, "highest_filled_and_lowest_empty_level_on_the_mesh_from_the_vacuum_eV": [-3.41, -2.5]}, "clean slab": {"band_edges_from_the_vacuum_on_a_2x2_mesh_through_Gamma_eV": [-6.11, -1.22]}, "D3's_part_of_heaped_less_flat_which_can_jump_with_coordination_eV": 0.44}, "lone_adatom": {"binding_against_the_free_atom_eV": {"r²SCAN+rVV10": 1.71, "PBEsol": 1.67, "rev-vdW-DF2": 1.44, "HSE06+D3(BJ)": 1.44}, "in_r²SCAN+rVV10": {"each_atom's_nearest_in_the_slab_ang": ["O 1.89"], "heights_over_the_clean_slab's_highest_atom_but_H_ang": [2.0], "largest_move_of_a_slab_atom_but_H_ang": 0.11, "bader_charge_e": -0.08, "atoms'_Hirshfeld_moments_muB": [3.9], "moment_of_the_cell_muB": 4.0, "highest_filled_and_lowest_empty_level_on_the_mesh_from_the_vacuum_eV": [-4.08, -1.81]}}, "free_atom's_unpaired_electrons": {"r²SCAN+rVV10": 4.0, "PBEsol": 4.0, "rev-vdW-DF2": 4.0, "HSE06+D3(BJ)": 4.0}, "bulk_metal_cohesive_energy_eV": {"r²SCAN+rVV10": 4.88, "PBEsol": 5.66, "rev-vdW-DF2": 5.03}, "clean_slab_in_r²SCAN+rVV10": {"band_edges_from_the_vacuum_on_a_2x2_mesh_through_Gamma_eV": [-5.46, -1.36]}, "other_runs": "Those of the lone adatom, the clean slab and the other references are in this pair's record of two atoms, and each smaller cluster's in its own.", "notes_on_the_results": {"doubts": ["With 4 Fe a learned potential gave a lower structure that came too near its periodic image, such as an endless chain, so a larger cell may hold a lower and longer shape."]}, "run_times": ["relaxations with a learned potential, and not DFT, 5 runs (102 atoms): 1 to 27 s each on one shared H100.", "search for a cluster's structures on the learned potential PET-MAD-S v1.6.0 (102 atoms): 526 s on 8 vCPUs (AMD EPYC).", "search for a cluster's structures on the learned potential PET-OMat-S v1.0.0 (102 atoms): 438 s on 8 vCPUs (AMD EPYC).", "r²SCAN+rVV10 points of a first look at a cluster, in the DFT code, 4 runs (102 atoms): 102 to 141 s each on 8 vCPUs (AMD EPYC).", "r²SCAN+rVV10 points of a first look at a cluster (first steps chosen on PET-MAD-S v1.6.0, corrected to them), in the DFT code, 6 runs (102 atoms): 115 to 186 s each on 8 vCPUs (AMD EPYC).", "r²SCAN+rVV10 points of a first look at a cluster (first steps chosen on PET-OMat-S v1.0.0, corrected to them), in the DFT code, 6 runs (102 atoms): 189 to 356 s each on 8 vCPUs (AMD EPYC).", "r²SCAN+rVV10 points of a first look at a cluster, in the DFT code (102 atoms): 13 s on one H100.", "r²SCAN+rVV10 points that relax a cluster, in the DFT code (102 atoms): 138 s on 8 vCPUs (AMD EPYC).", "r²SCAN+rVV10 points that relax a cluster (first steps chosen on PET-MAD-S v1.6.0, corrected to them), in the DFT code, 3 runs (102 atoms): 329 to 481 s each on 8 vCPUs (AMD EPYC).", "r²SCAN+rVV10 points that relax a cluster (first steps chosen on PET-OMat-S v1.0.0, corrected to them), in the DFT code (102 atoms): 179 s on 8 vCPUs (AMD EPYC).", "r²SCAN+rVV10 points that relax a cluster, with the search for lower states, in the DFT code (102 atoms): 1,507 s on 16 vCPUs (AMD EPYC).", "r²SCAN+rVV10 points that relax a cluster, with the search for lower states (first steps chosen on PET-MAD-S v1.6.0, corrected to them), in the DFT code (102 atoms): 1,177 s on 16 vCPUs (AMD EPYC).", "PBEsol points that relax a cluster, with the search for lower states, in the DFT code (102 atoms): 601 s on 16 vCPUs (AMD EPYC).", "rev-vdW-DF2 points that relax a cluster, with the search for lower states, in the DFT code (102 atoms): 707 s on 16 vCPUs (AMD EPYC).", "HSE06+D3(BJ) single point of a cluster on its slab, with the search for lower states, in the DFT code, 2 runs (102 atoms): 245 to 248 s each on one H100.", "r²SCAN+rVV10 single points of a cluster lifted off its slab, with the search for lower states, in the DFT code, 2 runs (6 atoms): 363 to 466 s each on 8 vCPUs (AMD EPYC).", "PBEsol points that relax a cluster, with the search for lower states (first steps chosen on PET-MAD-S v1.6.0, corrected to them), in the DFT code (102 atoms): 533 s on 16 vCPUs (AMD EPYC).", "rev-vdW-DF2 points that relax a cluster, with the search for lower states (first steps chosen on PET-MAD-S v1.6.0, corrected to them), in the DFT code (102 atoms): 624 s on 16 vCPUs (AMD EPYC)."]}